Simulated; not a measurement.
{"series": "Pairs of Al on a site of Si with a defect on a site of Si in zircon-type HfSiO4, at the charge 0", "what_changes": "the partner", "about": "These values are gathered from the members' own records, and the series may have further members that aren't given here. A pair of members is compared in the methods that have both. The methods disagree on it if two put it in opposite orders, each by more than any stated margin, and it's otherwise too close to tell if one is within that margin. Signs are counted likewise. A percentage is null where the mean size is within the margin. Agreement between methods doesn't show that they're right.", "quantities": [{"quantity": "the relaxation volume, in Å³", "methods_and_checks": ["Plane-wave PAW DFT, from supercells' stresses, with each method on its own lattice. Against measurements, and as a share of their mean size, HSE06 missed the volumes of 12 dopants in Si, Ge, GaAs and diamond by 20% on average, the pressure shifts of 16 levels in Si, Ge, GaAs and InP by 19%, and the traceless dipoles of 6 defects in Si and diamond by 26%, with every clear sign right. Most of those levels' shifts are largely the band's own. No other host was checked, and so no oxide or nitride."], "members": [{"member": "Al on a site of Si", "HSE06": 8.5, "DD-r²SCAN": 8.2, "r²SCAN": 8.4}, {"member": "B on a site of Si", "HSE06": 3.6, "DD-r²SCAN": 3.1, "r²SCAN": 3.1, "HSEsol": 3.1}, {"member": "P on a site of Si", "HSE06": 2.9, "DD-r²SCAN": 2.7, "r²SCAN": 2.8, "HSEsol": 2.7}], "agreement": {"margin": 0.7, "all methods": {"on_each_member's_sign": {"agree": 3, "disagree": 0}, "on_each_pair's_order": {"agree": 2, "disagree": 0, "too_close_to_tell": 1}}, "DD-r²SCAN against HSE06": {"on_each_member's_sign": {"agree": 3, "disagree": 0}, "on_each_pair's_order": {"agree": 2, "disagree": 0, "too_close_to_tell": 1}, "mean_difference": -0.333, "mean_absolute_difference_as_percent_of_the_mean_size": 6.7, "mean_absolute_difference_in_changes_between_members_as_percent_of_their_mean_size": 5.4}, "r²SCAN against HSE06": {"on_each_member's_sign": {"agree": 3, "disagree": 0}, "on_each_pair's_order": {"agree": 2, "disagree": 0, "too_close_to_tell": 1}, "mean_difference": -0.233, "mean_absolute_difference_as_percent_of_the_mean_size": 4.7, "mean_absolute_difference_in_changes_between_members_as_percent_of_their_mean_size": 7.1}, "HSEsol against HSE06": {"on_each_member's_sign": {"agree": 2, "disagree": 0}, "on_each_pair's_order": {"agree": 0, "disagree": 0, "too_close_to_tell": 1}, "mean_difference": -0.35, "mean_absolute_difference_as_percent_of_the_mean_size": 10.8, "mean_absolute_difference_in_changes_between_members_as_percent_of_their_mean_size": 42.9}}}]}